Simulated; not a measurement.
{"material": "Fm-3m GeTe(110) on Fd-3m Y₂Ti₂O₇(110)", "family": "junctions of semiconductors and insulators", "design": {"substrate": "Y2Ti2O7", "film": "GeTe Fm-3m", "fit": 1}, "method": "One abrupt interface between two stoichiometric slabs in vacuum, at 0 K, with the film strained to the substrate. Indices are on the axes of each space group's standard setting. Each crystal was relaxed beforehand in r²SCAN+rVV10 in VASP. The learned potential PET-MAD ranked its faces and endings, and with D3 chose the arrangement, and but for magnetic metals and some other magnets set the film's thinning and inner displacements and each slab's far face, which DFT holds as they are. r²SCAN+rVV10 in our DFT code (PAW, 480 eV, dipole correction) relaxed up to 6 Å on each side of the interface, and the same atoms of each slab alone, for up to three pairs of endings. The values are those of the pair with the highest work of separation less the cost of its two cuts, which is the potential's less what the bare slabs gain in DFT. Band edges are those of the unstrained bulk crystals in HSE06, plus any spin–orbit shift from r²SCAN in VASP, lined up by the atoms' potentials in each slab's middle, and followed to the interface along any field there.", "check_against_measurements": {"summary": "The valence offsets were compared with published measurements on 103 pairs, whatever face was measured, and the conduction offsets on 40, many of them derived from measured gaps. They were 0.91 and 0.93 eV off (root mean square). Half of the valence offsets were within 0.38 eV, but 19 missed by over 1 eV, and the worst by 3.9 eV. Sorted afterwards, those with a face that is said to be made neutral by a partly filled plane, or with a warning of a field, did no better than predicting no change, and those with a gap of over 6 eV were about 1.2 eV off. The work and the dipole are unchecked. About a fifth of the library was added after this comparison: most of its magnets, ordered alloys and semimetals, every crystal of over 24 atoms, and those with Pr, Nd or a noble gas.", "properties": {"valence offset": {"bar": "missed, with a mean error in a change of 0.92 eV, against a bar of 0.35 and 1.76 for predicting no change", "least_change_taken_as_resolved": "0.95 eV"}, "conduction offset": {"bar": "missed, with a mean error in a change of 0.70 eV, against a bar of 0.35 and 1.42 for predicting no change", "least_change_taken_as_resolved": "0.95 eV"}}}, "known_limit": "Our DFT code often warns that a k-mesh, which is shifted off Γ, lacks the crystal's symmetry. For 107 bulk crystals with that warning, the HSE06 gaps were within 0.1 eV of VASP's. Its effect on the slabs is untested.", "warnings": ["Spin–orbit coupling may close or invert GeTe's gap, which these edges don't allow for, so they may be out by a few tenths of an eV.", "Nothing tests how far the two crystals would react in time, or whether this interface could be grown. Other faces, endings or oxygen contents can give very different values."], "caution": "Some of these results are doubtful; see the notes after them.", "substrate": {"formula": "Y2Ti2O7", "space_group": "Fd-3m", "lattice_lengths_A": [10.079, 10.079, 10.079], "face": "(110)", "cells_in_the_ending": 1, "outer_planes_before_relaxing": "O₂, YTi at 0.3 Å, O₂ at 0.6 Å, Y₂Ti₂O₆ at 2.1 Å (the cut goes through a plane of O₄, and leaves it partly filled, with O₂)", "on_the_relaxed_bare_face": "each element's outermost atom lies at a depth of 0.0 Å for O, 0.3 Å for Y and 0.3 Å for Ti", "hse06_gap_eV": 4.5, "r2scan_rvv10_gap_without_spin_orbit_coupling_eV": 3.29, "spin_orbit_coupling_included": true, "bare_ionisation_energy_eV": 7.03, "bare_electron_affinity_eV": 2.53}, "film": {"formula": "GeTe", "space_group": "Fm-3m", "lattice_lengths_A": [5.945, 5.945, 5.945], "face": "(110)", "cells_in_the_ending": 1, "outer_planes_before_relaxing": "GeTe, GeTe at 2.1 Å", "on_the_relaxed_bare_face": "each element's outermost atom lies at a depth of 0.0 Å for Te and 0.3 Å for Ge", "note": "The lattice lengths are the unstrained crystal's, and the bare levels the strained film's.", "hse06_gap_eV": 0.28, "r2scan_rvv10_gap_without_spin_orbit_coupling_eV": 0.12, "spin_orbit_coupling_included": true, "bare_ionisation_energy_eV": 4.48, "bare_electron_affinity_eV": 4.2}, "fit": "3 cells of GeTe(110) on 1 of Y₂Ti₂O₇(110), with [1-1-2] along [1-10], in 71.8 Å² and 198 atoms; the film is strained by −2.1% and −2.1% in the plane and +1.4% along its normal", "values": {"valence_offset_eV": 3.92, "conduction_offset_eV": -0.3, "work_of_separation_J_per_m2": 0.46, "shortest_distance_across_A": 1.84, "interface_dipole_eV": 1.37, "alignment": "straddling (type I), with the lower conduction edge in GeTe and the higher valence edge in GeTe"}, "standard_errors": {"valence_offset_eV": 0.2, "conduction_offset_eV": 0.2, "interface_dipole_eV": 0.2}, "definitions": {"valence_offset_eV": "The film's valence edge less the substrate's.", "conduction_offset_eV": "The film's conduction edge less the substrate's.", "work_of_separation_J_per_m2": "The energy to part the interface into two relaxed slabs, with the film still strained.", "shortest_distance_across_A": "The shortest distance between an atom of the substrate and one of the film.", "interface_dipole_eV": "How far joining raises the film's levels against the substrate's, from where a common vacuum level puts them.", "standard_errors": "Rough allowances for tied endings, a field in a slab, charge in r²SCAN's bands or a semimetal's gap on the k-mesh. They aren't statistical, and leave out the method's own error."}, "search": ["the learned potential PET-MAD, with D3's dispersion, relaxed 32 placings, and has a work of separation of 0.60 J/m² for this one", "Y₂Ti₂O₇ ends, before relaxing and in one cell of its face, in O₂, YTi at 0.3 Å, O₂ at 0.6 Å, Y₂Ti₂O₆ at 2.1 Å (the cut goes through a plane of O₄, and leaves it partly filled, with O₂)", "GeTe ends, before relaxing and in one cell of its face, in GeTe, GeTe at 2.1 Å"], "other_endings": [], "bonding": "shortest distance across 1.84 Å (Ge–O, the film's atom first); contacts within 1.17 times their covalent radii and 0.7 Å of both atoms' shortest: Ge–O 1.4 per nm² at 1.84 Å, Te–Ti 1.4 per nm² at 2.87 Å, Ge–Y 1.4 per nm² at 3.24 Å", "structure": {"cell_A": [[7.127, 0.0, 0.0], [0.0, 10.079, 0.0], [0.0, 0.0, 60.48]], "symbols": "O O Y Ti O O Y Y Ti Ti O O O O O O O O O O Y Y Ti Ti O O O O Y Y Ti Ti O O O O O O O O O O Y Y Ti Ti O O O O Y Y Ti Ti O O O O O O O O O O Y Y Ti Ti O O O O Y Y Ti Ti O O O O O O O O O O Y Y Ti Ti O O O O Y Y Ti Ti O O O O O O O O O O Y Y Ti Ti O O O O Y Y Ti Ti O O O O O O O O Y Ti O O Ge Te Ge Te Ge Te Ge Te Ge Te Ge Te Ge Te Ge Te Ge Te Ge Te Ge Te Ge Te Ge Te Ge Te Ge Te Ge Te Ge Te Ge Te Ge Te Ge Te Ge Te Ge Te Ge Te Ge Te Ge Te Ge Te Ge Te Ge Te Ge Te Ge Te Ge Te Ge Te Ge Te", "substrate_atoms": 132, "positions_from_the_learned_potential_A": [[2.0, 2.58, 7.5], [5.12, 2.58, 7.49], [7.13, 4.03, 7.81], [3.56, 3.56, 7.85], [4.97, 5.07, 8.03], [2.16, 5.07, 8.03], [5.33, 1.36, 9.47], [1.79, 1.36, 9.47], [5.26, 6.15, 9.52], [1.87, 6.15, 9.52], [7.13, 2.78, 9.51], [3.56, 0.15, 9.44], [3.56, 7.02, 9.43], [0.0, 5.93, 9.12], [3.56, 3.02, 9.56], [7.13, 9.93, 9.39], [5.13, 5.03, 10.95], [5.68, 7.64, 10.78], [1.45, 7.65, 10.78], [2.0, 5.03, 10.95], [3.56, 8.76, 10.97], [0.0, 3.65, 11.47], [3.56, 3.73, 11.42], [7.13, 8.95, 10.95], [2.12, 2.55, 11.63], [1.44, 0.04, 11.58], [5.68, 0.04, 11.58], [5.01, 2.55, 11.63], [1.72, 6.45, 13.02], [5.4, 6.45, 13.03], [1.8, 1.18, 13.06], [5.35, 1.18, 13.06], [3.56, 7.64, 12.96], [7.13, 5.1, 13.08], [0.0, 2.08, 13.07], [3.57, 0.52, 13.09], [7.13, 8.04, 13.03], [3.56, 4.65, 13.02], [1.46, 0.0, 14.51], [2.1, 2.52, 14.51], [5.02, 2.52, 14.51], [5.67, 0.0, 14.51], [7.13, 3.78, 14.83], [3.56, 8.82, 14.83], [0.0, 8.82, 14.83], [3.56, 3.78, 14.83], [5.67, 7.56, 15.15], [5.02, 5.04, 15.15], [2.1, 5.04, 15.15], [1.46, 7.56, 15.15], [5.35, 1.26, 16.61], [1.78, 1.26, 16.61], [5.35, 6.3, 16.61], [1.78, 6.3, 16.61], [7.13, 2.52, 16.61], [3.56, 0.0, 16.61], [3.56, 7.11, 16.61], [0.0, 5.49, 16.61], [3.56, 2.97, 16.61], [0.0, 9.63, 16.61], [5.02, 5.04, 18.07], [5.67, 7.56, 18.07], [1.46, 7.56, 18.07], [2.1, 5.04, 18.07], [3.56, 8.82, 18.39], [0.0, 3.78, 18.39], [3.56, 3.78, 18.39], [0.0, 8.82, 18.39], [2.1, 2.52, 18.71], [1.46, 0.0, 18.71], [5.67, 0.0, 18.71], [5.02, 2.52, 18.71], [1.78, 6.3, 20.17], [5.35, 6.3, 20.17], [1.78, 1.26, 20.17], [5.35, 1.26, 20.17], [3.56, 7.56, 20.17], [0.0, 5.04, 20.17], [0.0, 2.07, 20.17], [3.56, 0.45, 20.17], [0.0, 8.01, 20.17], [3.56, 4.59, 20.17], [1.46, 0.0, 21.63], [2.1, 2.52, 21.63], [5.02, 2.52, 21.63], [5.67, 0.0, 21.63], [0.0, 3.78, 21.95], [3.56, 8.82, 21.95], [0.0, 8.82, 21.95], [3.56, 3.78, 21.95], [5.67, 7.56, 22.27], [5.02, 5.04, 22.27], [2.1, 5.04, 22.27], [1.46, 7.56, 22.27], [5.32, 1.36, 23.65], [1.85, 1.4, 23.73], [5.35, 6.22, 23.7], [1.77, 6.24, 23.67], [7.13, 2.59, 23.82], [3.56, 0.05, 23.7], [3.56, 7.11, 23.72], [0.0, 5.56, 23.7], [3.57, 2.99, 23.77], [7.12, 9.69, 23.78], [5.0, 5.07, 25.19], [5.68, 7.59, 25.18], [1.44, 7.59, 25.15], [2.09, 5.07, 25.2], [3.58, 8.7, 25.32], [0.0, 3.72, 25.79], [3.53, 3.93, 25.79], [0.0, 8.76, 25.39], [2.11, 2.6, 26.02], [1.59, 10.07, 25.83], [5.53, 0.01, 25.83], [5.02, 2.63, 26.03], [1.78, 6.39, 27.17], [5.34, 6.39, 27.29], [1.7, 1.09, 27.26], [5.39, 1.19, 27.17], [3.54, 7.85, 27.28], [0.0, 5.2, 27.34], [0.0, 1.94, 27.38], [3.56, 0.94, 27.73], [0.04, 8.08, 27.27], [3.55, 4.9, 27.37], [1.42, 9.96, 28.72], [5.71, 0.04, 28.74], [3.58, 9.11, 29.02], [6.92, 8.76, 28.95], [5.51, 7.59, 29.23], [1.73, 7.33, 29.38], [1.77, 7.13, 52.65], [4.31, 5.34, 52.99], [5.41, 7.08, 51.06], [3.11, 8.7, 50.79], [1.76, 7.14, 48.52], [4.28, 5.36, 48.62], [5.44, 7.06, 46.55], [3.06, 8.74, 46.55], [1.87, 7.06, 44.42], [4.25, 5.38, 44.42], [5.44, 7.06, 42.29], [3.06, 8.74, 42.29], [1.87, 7.06, 40.16], [4.25, 5.38, 40.16], [5.44, 7.06, 38.03], [3.06, 8.74, 38.03], [1.98, 6.98, 36.04], [4.22, 5.39, 35.97], [5.4, 6.91, 33.6], [3.12, 8.79, 33.83], [1.48, 6.22, 30.76], [4.12, 5.51, 31.48], [4.15, 0.41, 52.65], [6.69, 8.69, 52.99], [0.66, 0.36, 51.06], [5.49, 1.98, 50.79], [4.13, 0.42, 48.52], [6.66, 8.71, 48.62], [0.68, 0.34, 46.55], [5.44, 2.02, 46.55], [4.25, 0.34, 44.42], [6.62, 8.74, 44.42], [0.68, 0.34, 42.29], [5.44, 2.02, 42.29], [4.25, 0.34, 40.16], [6.62, 8.74, 40.16], [0.68, 0.34, 38.03], [5.44, 2.02, 38.03], [4.31, 0.22, 35.93], [6.6, 8.77, 35.96], [0.92, 0.43, 33.65], [5.44, 2.03, 33.65], [4.52, 0.09, 31.96], [6.86, 8.7, 31.91], [6.52, 3.77, 52.65], [1.94, 1.98, 52.99], [3.03, 3.72, 51.06], [0.74, 5.34, 50.79], [6.51, 3.78, 48.52], [1.91, 2.0, 48.62], [3.06, 3.7, 46.55], [0.68, 5.38, 46.55], [6.62, 3.7, 44.42], [1.87, 2.02, 44.42], [3.06, 3.7, 42.29], [0.68, 5.38, 42.29], [6.62, 3.7, 40.16], [1.87, 2.02, 40.16], [3.06, 3.7, 38.03], [0.68, 5.38, 38.03], [6.78, 3.68, 35.96], [1.87, 2.07, 36.01], [3.11, 3.75, 33.4], [0.6, 5.31, 33.85], [6.82, 3.68, 31.77], [1.92, 2.03, 31.56]], "relaxed_positions_A": [[2.0, 2.58, 7.5], [5.12, 2.58, 7.49], [7.13, 4.03, 7.81], [3.56, 3.56, 7.85], [4.97, 5.07, 8.03], [2.16, 5.07, 8.03], [5.33, 1.36, 9.47], [1.79, 1.36, 9.47], [5.26, 6.15, 9.52], [1.87, 6.15, 9.52], [7.13, 2.78, 9.51], [3.56, 0.15, 9.44], [3.56, 7.02, 9.43], [0.0, 5.93, 9.12], [3.56, 3.02, 9.56], [7.13, 9.93, 9.39], [5.13, 5.03, 10.95], [5.68, 7.64, 10.78], [1.45, 7.65, 10.78], [2.0, 5.03, 10.95], [3.56, 8.76, 10.97], [0.0, 3.65, 11.47], [3.56, 3.73, 11.42], [7.13, 8.95, 10.95], [2.12, 2.55, 11.63], [1.44, 0.04, 11.58], [5.68, 0.04, 11.58], [5.01, 2.55, 11.63], [1.72, 6.45, 13.02], [5.4, 6.45, 13.03], [1.8, 1.18, 13.06], [5.35, 1.18, 13.06], [3.56, 7.64, 12.96], [7.13, 5.1, 13.08], [0.0, 2.08, 13.07], [3.57, 0.52, 13.09], [7.13, 8.04, 13.03], [3.56, 4.65, 13.02], [1.46, 0.0, 14.51], [2.1, 2.52, 14.51], [5.02, 2.52, 14.51], [5.67, 0.0, 14.51], [7.13, 3.78, 14.83], [3.56, 8.82, 14.83], [0.0, 8.82, 14.83], [3.56, 3.78, 14.83], [5.67, 7.56, 15.15], [5.02, 5.04, 15.15], [2.1, 5.04, 15.15], [1.46, 7.56, 15.15], [5.35, 1.26, 16.61], [1.78, 1.26, 16.61], [5.35, 6.3, 16.61], [1.78, 6.3, 16.61], [7.13, 2.52, 16.61], [3.56, 0.0, 16.61], [3.56, 7.11, 16.61], [0.0, 5.49, 16.61], [3.56, 2.97, 16.61], [0.0, 9.63, 16.61], [5.02, 5.04, 18.07], [5.67, 7.56, 18.07], [1.46, 7.56, 18.07], [2.1, 5.04, 18.07], [3.56, 8.82, 18.39], [0.0, 3.78, 18.39], [3.56, 3.78, 18.39], [0.0, 8.82, 18.39], [2.1, 2.52, 18.71], [1.46, 0.0, 18.71], [5.67, 0.0, 18.71], [5.02, 2.52, 18.71], [1.78, 6.3, 20.17], [5.35, 6.3, 20.17], [1.78, 1.26, 20.17], [5.35, 1.26, 20.17], [3.56, 7.56, 20.17], [0.0, 5.04, 20.17], [0.0, 2.07, 20.17], [3.56, 0.45, 20.17], [0.0, 8.01, 20.17], [3.56, 4.59, 20.17], [1.46, 0.0, 21.63], [2.1, 2.52, 21.63], [5.02, 2.52, 21.63], [5.67, 0.0, 21.63], [0.0, 3.78, 21.95], [3.56, 8.82, 21.95], [0.0, 8.82, 21.95], [3.56, 3.78, 21.95], [5.67, 7.56, 22.27], [5.02, 5.04, 22.27], [2.1, 5.04, 22.27], [1.46, 7.56, 22.27], [5.31, 1.37, 23.69], [1.85, 1.41, 23.77], [5.35, 6.23, 23.72], [1.77, 6.24, 23.7], [7.13, 2.59, 23.8], [3.57, 0.05, 23.69], [3.56, 7.11, 23.71], [-0.0, 5.56, 23.68], [3.57, 2.99, 23.74], [7.11, 9.66, 23.77], [5.0, 5.06, 25.17], [5.68, 7.58, 25.18], [1.44, 7.58, 25.14], [2.1, 5.07, 25.19], [3.57, 8.7, 25.33], [0.01, 3.71, 25.79], [3.53, 3.92, 25.79], [0.01, 8.75, 25.42], [2.11, 2.59, 25.97], [1.58, 10.07, 25.81], [5.54, -0.0, 25.82], [5.02, 2.6, 25.99], [1.77, 6.4, 27.22], [5.34, 6.39, 27.29], [1.7, 1.08, 27.27], [5.4, 1.18, 27.18], [3.53, 7.83, 27.26], [-0.01, 5.19, 27.31], [0.0, 1.95, 27.34], [3.56, 0.91, 27.68], [0.04, 8.06, 27.25], [3.55, 4.89, 27.35], [1.42, 9.96, 28.65], [5.71, 0.04, 28.73], [3.55, 9.08, 29.04], [6.91, 8.75, 28.99], [5.48, 7.6, 29.18], [1.71, 7.37, 29.36], [1.79, 7.15, 52.62], [4.33, 5.35, 52.96], [5.42, 7.1, 51.03], [3.13, 8.72, 50.76], [1.77, 7.16, 48.49], [4.3, 5.37, 48.59], [5.45, 7.07, 46.52], [3.07, 8.75, 46.52], [1.89, 7.07, 44.39], [4.26, 5.39, 44.39], [5.45, 7.07, 42.26], [3.07, 8.75, 42.26], [1.89, 7.07, 40.13], [4.26, 5.39, 40.13], [5.45, 7.07, 38.0], [3.07, 8.75, 38.0], [1.97, 6.98, 36.05], [4.26, 5.39, 35.9], [5.42, 6.92, 33.64], [3.16, 8.81, 33.78], [1.43, 6.25, 30.79], [4.08, 5.57, 31.46], [4.16, 0.43, 52.62], [6.7, 8.71, 52.96], [0.67, 0.38, 51.03], [5.5, 2.0, 50.76], [4.15, 0.44, 48.49], [6.67, 8.73, 48.59], [0.7, 0.35, 46.52], [5.45, 2.03, 46.52], [4.26, 0.35, 44.39], [6.64, 8.75, 44.39], [0.7, 0.35, 42.26], [5.45, 2.03, 42.26], [4.26, 0.35, 40.13], [6.64, 8.75, 40.13], [0.7, 0.35, 38.0], [5.45, 2.03, 38.0], [4.33, 0.21, 35.94], [6.66, 8.75, 35.9], [0.94, 0.46, 33.6], [5.46, 2.05, 33.58], [4.5, 0.12, 31.93], [6.91, 8.69, 31.86], [6.54, 3.79, 52.62], [1.95, 1.99, 52.96], [3.04, 3.74, 51.03], [0.75, 5.36, 50.76], [6.52, 3.8, 48.49], [1.92, 2.01, 48.59], [3.07, 3.71, 46.52], [0.7, 5.39, 46.52], [6.64, 3.71, 44.39], [1.89, 2.03, 44.39], [3.07, 3.71, 42.26], [0.7, 5.39, 42.26], [6.64, 3.71, 40.13], [1.89, 2.03, 40.13], [3.07, 3.71, 38.0], [0.7, 5.39, 38.0], [6.77, 3.67, 35.98], [1.92, 2.06, 35.96], [3.09, 3.78, 33.35], [0.63, 5.31, 33.84], [6.8, 3.74, 31.77], [1.9, 2.09, 31.49]], "largest_force_eV_per_A": 0.04}, "notes_on_the_results": {"warnings": ["Y₂Ti₂O₇'s bare levels, and so the dipole, are those of its partly filled plane, and may be far from a real surface's. So may the line-up, where the crystals hardly bond.", "In r²SCAN's narrower gaps the two crystals' bands overlap, so charge that passes between them may make the offsets too small.", "The joined cell has rearranged, moving an atom of Ge in GeTe by 1.2 Å, and another search could end elsewhere."]}, "run_times": ["structure search with the learned potential PET-MAD and D3 (198 atoms): 590 s on 16 vCPUs (Intel Xeon).", "r²SCAN+rVV10 potentials and edges of a bulk crystal in our DFT code, 2 runs (2 to 22 atoms): 3 to 8 s each on 16 vCPUs (AMD EPYC).", "HSE06 band edges of a bulk crystal in our DFT code (22 atoms): 8 s on 60 vCPUs (AMD EPYC).", "HSE06 band edges of a bulk crystal in our DFT code (2 atoms): 5 s on 16 vCPUs (AMD EPYC).", "r²SCAN+rVV10 relaxation of a slab in our DFT code, 3 runs (66 to 198 atoms): 62 to 1,142 s each on 16 vCPUs (AMD EPYC, Intel Xeon).", "r²SCAN+rVV10 single point of a slab in our DFT code, 3 runs (66 to 198 atoms): 58 to 639 s each on 16 vCPUs (AMD EPYC, Intel Xeon)."]}